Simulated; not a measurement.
{"formula": "GeNb2O6", "space_group": "Cc", "property": "lattice thermal conductivity", "of": {"temperature_K": 300}, "method": {"name": "the phonons' Boltzmann equation with three-phonon, four-phonon and isotope scattering, and wave-like tunnelling between branches, on forces from r²SCAN", "program": "The DFT code, phono3py 4.13 and FourPhonon 1.3, with our own scripts for the force constants", "known_error": "In our test of r²SCAN near 300 K on 44 crystals that are bonded in three dimensions, it lay typically 13% above single crystals' measured values and 50% above polycrystals', and one in ten was off by a factor of 2."}, "notes": ["The crystal is taken as perfectly ordered, and any mixing of its elements on one kind of site, as in a solid solution, would usually lower the conductivity, and greatly if their masses differ widely.", "The conductivity is a mean over directions, for the perfect lattice as it is at 0 K, whether or not that survives to this temperature.", "The force constants were fitted to the forces in 142 randomly displaced supercells, with Born charges found by perturbation theory with r²SCAN.", "The strongest bonds set the cubic forces' share, which says little of a loosely held atom.", "The carriers' medians are weighted by the heat that each mode carries, and that of the free path needn't be the product of the other two. These medians follow whichever modes still carry the heat, so more scattering can raise them.", "Branches are counted from the lowest at each wavevector.", "The phonons' mesh has 378 wavevectors, and a listed mode's share of the heat is that of all its equivalent wavevectors together. The modes nearest Γ also stand for the longer waves that the mesh misses, so their shares, and those of the lowest frequencies, depend on the mesh.", "Tunnelling between branches is in the conductivity, and is left out of the shares of the heat and of the medians.", "The grains' walls are taken to scatter every phonon. The values by axis within one grain have the bulk crystal's tunnelling.", "An element's sites are numbered in the order in which the structure lists them.", "Wavevectors q are in the reciprocal axes of the conventional cell.", "The remaining notes are on the crystal's structure and ground state.", "The gap in r²SCAN is typically 20 to 30% too narrow, by our tests."], "values": {"conductivity_W_per_m_K": 4.3, "conductivity_by_axis_W_per_m_K": {"a": 3.6, "b": 4.1, "c": 5.1}, "isotopically_pure_conductivity_W_per_m_K": 4.3, "conductivity_in_100_nm_grains_W_per_m_K": 3.0, "conductivity_by_axis_within_one_100_nm_grain_W_per_m_K": {"a": 2.3, "b": 2.9, "c": 3.8}, "frequency_below_which_heat_is_carried_in_100_nm_grains_cm-1": {"50%": 69, "90%": 255}, "percent_of_heat_by_the_lowest_three_branches_in_100_nm_grains": 66, "lattice_thermal_diffusivity_mm2_per_s": 1.7, "isochoric_heat_capacity_MJ_per_m3_K": 2.51, "heat_carriers": {"median_free_path_nm": 40, "median_speed_km_per_s": 3.1, "median_lifetime_ps": 12, "percent_of_heat_capacity_that_carries_half_the_heat": 0.49}, "frequency_below_which_heat_is_carried_cm-1": {"50%": 56, "90%": 171}, "percent_of_heat_by_frequency_cm-1": {"0 to 50": 42, "50 to 100": 37, "100 to 150": 9, "150 to 200": 4, "200 to 250": 2, "250 to 300": 2, "300 to 350": 1, "over 350": 4}, "percent_of_heat_by_branch": {"1": 29, "2": 25, "3": 22, "4": 4, "5": 2, "6": 1, "7 to 54": 16}, "modes_that_carry_the_most_heat": [{"branch": 3, "at": "q = (1/3, 0, 0)", "equivalent_wavevectors": 2, "frequency_cm-1": 39, "speed_km_per_s": 5.8, "lifetime_ps": 37, "percent_of_heat": 4.7}, {"branch": 3, "at": "q = (0, 1/9, 0)", "equivalent_wavevectors": 2, "frequency_cm-1": 46, "speed_km_per_s": 5.8, "lifetime_ps": 24, "percent_of_heat": 3.8}, {"branch": 3, "at": "q = (1/3, 1/9, 0)", "equivalent_wavevectors": 4, "frequency_cm-1": 59, "speed_km_per_s": 5.3, "lifetime_ps": 14, "percent_of_heat": 3.1}, {"branch": 1, "at": "q = (0, 0, 1/7)", "equivalent_wavevectors": 2, "frequency_cm-1": 28, "speed_km_per_s": 3.3, "lifetime_ps": 47, "percent_of_heat": 2.8}, {"branch": 3, "at": "q = (0, 0, 1/7)", "equivalent_wavevectors": 2, "frequency_cm-1": 50, "speed_km_per_s": 5.5, "lifetime_ps": 17, "percent_of_heat": 2.8}, {"branch": 1, "at": "q = (1/3, 0, 0)", "equivalent_wavevectors": 2, "frequency_cm-1": 20, "speed_km_per_s": 2.9, "lifetime_ps": 84, "percent_of_heat": 2.7}, {"branch": 2, "at": "q = (1/3, 0, 0)", "equivalent_wavevectors": 2, "frequency_cm-1": 22, "speed_km_per_s": 3.4, "lifetime_ps": 55, "percent_of_heat": 2.4}, {"branch": 2, "at": "q = (0, 1/9, 1/7)", "equivalent_wavevectors": 4, "frequency_cm-1": 37, "speed_km_per_s": 3.2, "lifetime_ps": 26, "percent_of_heat": 2.3}], "heat_capacity_weighted_anharmonic_linewidth_percent_of_frequency": 2.6, "cubic_forces_at_classical_thermal_displacements_percent_of_harmonic": 14, "four_phonon_percent_of_heat_carrying_phonons_scattering": 4, "tunnelling_percent_of_conductivity": 12}, "structure": {"cell": {"a": 16.862, "b": 4.876, "c": 5.574, "beta": 89.99}, "sites": [["Ge", "4a", 0, 0.1895, 0], ["Nb", "4a", 0.1627, 0.2457, 0.3805], ["Nb", "4a", 0.3255, 0.2567, 0.0232], ["O", "4a", 0.0599, 0.077, 0.2946], ["O", "4a", 0.1321, 0.4588, 0.6309], ["O", "4a", 0.2083, 0.0612, 0.0457], ["O", "4a", 0.2713, 0.4371, 0.3423], ["O", "4a", 0.3483, 0.0415, 0.7598], ["O", "4a", 0.4213, 0.4253, 0.0756]], "relaxed_in": "r²SCAN", "starting_structure": "a guess, made by putting other elements into another crystal's structure, and relaxing or resizing it with learned potentials"}, "ground_state": {"method": "r²SCAN", "program": "dft", "energy_above_hull_meV_per_atom": 17, "magnetic_order": "none"}, "notes_on_the_results": {"notes": ["The conductivity would be 4% higher without four-phonon scattering, and unchanged in the relaxation-time approximation.", "Our own correction for the longest sound waves, which phono3py's mesh samples poorly, gives 16% of the conductivity.", "Tunnelling isn't calculated again for the mean values without four-phonon scattering, with one isotope of each element and in grains, but is held at 0.54 W/(m K).", "By the fitted force constants, the lowest optical mode at Γ is 86 cm⁻¹, moving the atoms mostly along c, with 67% of its kinetic energy on Ge, 23% on Nb (21% on Nb2) and 10% on O; and the lowest mode of the waves that double the cell, at the zone-boundary point q = (1, 0, 0), is 45 cm⁻¹, moving the atoms mostly along c, with 67% of its kinetic energy on Nb (36% on Nb2 and 30% on Nb1) and 26% on O.", "A separate calculation of its harmonic spectrum, by frozen waves, found no imaginary mode at its own wavevectors."]}, "run_times": {"this_property": ["Drawing of randomly displaced supercells: 3 s on 4 vCPUs (Intel Xeon).", "r²SCAN single point, 136 runs: from 9 s (54 atoms, 2×2×2 k-mesh) to 32 s (90 atoms, 2×2×2 k-mesh) on 16 vCPUs (AMD EPYC), summing to 37 min.", "r²SCAN single point, 10 runs: from 28 s to 36 s (both of those: 54 atoms, 6 k-points) on 4 vCPUs (AMD EPYC), summing to 5.6 min.", "r²SCAN DFPT permittivity and Born charges with their ground state (18 atoms, 72 k-points, further k-points of its own for the field's response): 26 s on 16 vCPUs (AMD EPYC).", "phono3py and FourPhonon, phonon Boltzmann transport with three-phonon scattering and randomly sampled four-phonon processes, after a fit of force constants to given forces (18 atoms, 378 three-phonon q-points): 9.7 min on 16 vCPUs (Intel Xeon).", "Together these used 13 vCPU-hours."]}}